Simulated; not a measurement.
{"material": "P4₂/m La₂Pd₂O₅(100) on Pnnm OsSb₂(010)", "family": "junctions of semiconductors and insulators", "design": {"substrate": "OsSb2", "film": "La2Pd2O5", "fit": 1}, "method": "One abrupt interface between two stoichiometric slabs in vacuum, at 0 K, with the film strained to the substrate. Indices are on the axes of each space group's standard setting. Each crystal was relaxed beforehand in r²SCAN+rVV10 in VASP. The learned potential PET-MAD ranked its faces and endings, and with D3 chose the arrangement, and but for magnetic metals and some other magnets set the film's thinning and inner displacements and each slab's far face, which DFT holds as they are. r²SCAN+rVV10 in our DFT code (PAW, 480 eV, dipole correction) relaxed up to 6 Å on each side of the interface, and the same atoms of each slab alone, for up to three pairs of endings. The values are those of the pair with the highest work of separation less the cost of its two cuts, which is the potential's less what the bare slabs gain in DFT. Band edges are those of the unstrained bulk crystals in HSE06, plus any spin–orbit shift from r²SCAN in VASP, lined up by the atoms' potentials in each slab's middle, and followed to the interface along any field there.", "check_against_measurements": {"summary": "The valence offsets were compared with published measurements on 103 pairs, whatever face was measured, and the conduction offsets on 40, many of them derived from measured gaps. They were 0.91 and 0.93 eV off (root mean square). Half of the valence offsets were within 0.38 eV, but 19 missed by over 1 eV, and the worst by 3.9 eV. Sorted afterwards, those with a face that is said to be made neutral by a partly filled plane, or with a warning of a field, did no better than predicting no change, and those with a gap of over 6 eV were about 1.2 eV off. The work and the dipole are unchecked. About a fifth of the library was added after this comparison: most of its magnets, ordered alloys and semimetals, every crystal of over 24 atoms, and those with Pr, Nd or a noble gas.", "properties": {"valence offset": {"bar": "missed, with a mean error in a change of 0.92 eV, against a bar of 0.35 and 1.76 for predicting no change", "least_change_taken_as_resolved": "0.95 eV"}, "conduction offset": {"bar": "missed, with a mean error in a change of 0.70 eV, against a bar of 0.35 and 1.42 for predicting no change", "least_change_taken_as_resolved": "0.95 eV"}}}, "warnings": ["Nothing tests how far the two crystals would react in time, or whether this interface could be grown. Other faces, endings or oxygen contents can give very different values."], "caution": "Some of these results are doubtful; see the notes after them.", "substrate": {"formula": "OsSb2", "space_group": "Pnnm", "lattice_lengths_A": [5.95, 6.703, 3.226], "face": "(010)", "cells_in_the_ending": 1, "outer_planes_before_relaxing": "Sb, Os at 0.9 Å, Sb at 1.9 Å", "on_the_relaxed_bare_face": "each element's outermost atom lies at a depth of 0.0 Å for Sb and 1.2 Å for Os", "hse06_gap_eV": 0.88, "r2scan_rvv10_gap_without_spin_orbit_coupling_eV": 0.51, "spin_orbit_coupling_included": true, "bare_ionisation_energy_eV": 5.51, "bare_electron_affinity_eV": 4.62}, "film": {"formula": "La2Pd2O5", "space_group": "P4_2/m", "lattice_lengths_A": [6.678, 6.678, 5.611], "face": "(100)", "cells_in_the_ending": 1, "outer_planes_before_relaxing": "O, La at 0.7 Å, O₂ at 1.3 Å, La at 1.8 Å (the cut goes through a plane of O₂, and leaves it partly filled, with O)", "on_the_relaxed_bare_face": "each element's outermost atom lies at a depth of 0.0 Å for O, 0.6 Å for La and 1.9 Å for Pd", "note": "The lattice lengths are the unstrained crystal's, and the bare levels the strained film's.", "hse06_gap_eV": 2.86, "r2scan_rvv10_gap_without_spin_orbit_coupling_eV": 1.48, "spin_orbit_coupling_included": true, "bare_ionisation_energy_eV": 5.37, "bare_electron_affinity_eV": 2.51}, "fit": "2 cells of La₂Pd₂O₅(100) on 4 of OsSb₂(010), with [010] along [101], in 76.8 Å² and 228 atoms; the film is strained by +4.0% and −1.5% in the plane and −0.9% along its normal", "values": {"valence_offset_eV": -1.4, "conduction_offset_eV": 0.57, "work_of_separation_J_per_m2": 0.82, "shortest_distance_across_A": 1.99, "interface_dipole_eV": -1.54, "alignment": "straddling (type I), with the lower conduction edge in OsSb₂ and the higher valence edge in OsSb₂"}, "standard_errors": {}, "definitions": {"valence_offset_eV": "The film's valence edge less the substrate's.", "conduction_offset_eV": "The film's conduction edge less the substrate's.", "work_of_separation_J_per_m2": "The energy to part the interface into two relaxed slabs, with the film still strained.", "shortest_distance_across_A": "The shortest distance between an atom of the substrate and one of the film.", "interface_dipole_eV": "How far joining raises the film's levels against the substrate's, from where a common vacuum level puts them."}, "search": ["the learned potential PET-MAD, with D3's dispersion, relaxed 32 placings, and has a work of separation of 0.99 J/m² for this one", "OsSb₂ ends, before relaxing and in one cell of its face, in Sb, Os at 0.9 Å, Sb at 1.9 Å", "La₂Pd₂O₅ ends, before relaxing and in one cell of its face, in O, La at 0.7 Å, O₂ at 1.3 Å, La at 1.8 Å (the cut goes through a plane of O₂, and leaves it partly filled, with O)"], "other_endings": [], "bonding": "shortest distance across 1.99 Å (O–Sb, the film's atom first); contacts within 1.17 times their covalent radii and 0.7 Å of both atoms' shortest: O–Sb 1.3 per nm² at 1.99 Å, O–Os 1.3 per nm² at 2.31 Å, La–Sb 6.5 per nm² at 3.31–3.83 Å, La–Os 2.6 per nm² at 3.57–3.85 Å", "structure": {"cell_A": [[3.226, 5.95, 0.0], [-9.677, 5.95, 0.0], [0.0, 0.0, 64.0]], "symbols": "Sb Os Sb Sb Os Sb Sb Os Sb Sb Os Sb Sb Os Sb Sb Os Sb Sb Os Sb Sb Os Sb Sb Os Sb Sb Os Sb Sb Os Sb Sb Os Sb Sb Os Sb Sb Os Sb Sb Os Sb Sb Os Sb Sb Os Sb Sb Os Sb Sb Os Sb Sb Os Sb Sb Os Sb Sb Os Sb Sb Os Sb Sb Os Sb Sb Os Sb Sb Os Sb Sb Os Sb Sb Os Sb O La O O La Pd O O Pd Pd O O Pd La O O La O O La O O La Pd Pd O O Pd O O Pd La O O La O O La O O La Pd Pd O O Pd O O Pd La O O La O O La O O La Pd Pd O O Pd O O Pd La O O La O O La O O La Pd O O Pd Pd O O Pd La O O La O O La O O La Pd Pd O O Pd O O Pd La O O La O O La O O La Pd Pd O O Pd O O Pd La O O La O O La O O La Pd Pd O O Pd O O Pd La O O La O", "substrate_atoms": 84, "positions_from_the_learned_potential_A": [[-4.84, 10.1, 7.1], [-6.45, 5.86, 8.34], [-4.84, 7.85, 9.06], [-6.45, 10.8, 10.63], [-4.84, 8.91, 11.54], [-6.45, 7.03, 12.49], [-4.84, 10.0, 13.95], [-6.45, 5.95, 14.89], [-4.84, 7.85, 15.84], [-6.45, 10.82, 17.3], [-4.84, 8.93, 18.24], [-6.45, 7.03, 19.19], [-4.84, 10.0, 20.65], [-6.45, 5.95, 21.6], [-4.84, 7.85, 22.54], [-6.45, 10.82, 24.0], [-4.86, 8.91, 24.98], [-6.53, 7.03, 25.85], [-4.93, 9.82, 27.49], [-6.87, 5.97, 28.13], [-4.83, 7.27, 29.15], [-4.84, 4.15, 7.1], [-3.23, 5.86, 8.34], [-1.61, 7.85, 9.06], [-6.45, 4.85, 10.63], [-1.62, 8.91, 11.54], [-3.23, 7.03, 12.49], [-4.84, 4.05, 13.95], [-3.23, 5.95, 14.89], [-1.61, 7.85, 15.84], [-6.45, 4.87, 17.3], [-1.61, 8.93, 18.24], [-3.23, 7.03, 19.19], [-4.84, 4.05, 20.65], [-3.23, 5.95, 21.6], [-1.61, 7.85, 22.54], [-6.45, 4.87, 24.0], [-4.83, 3.05, 24.96], [-3.17, 7.07, 25.82], [-4.82, 4.49, 27.3], [-2.81, 6.04, 28.11], [-1.54, 8.12, 28.84], [1.61, 4.15, 7.1], [-6.45, 11.81, 8.34], [-8.07, 7.85, 9.06], [-0.0, 4.85, 10.63], [-8.07, 8.91, 11.54], [0.0, 1.08, 12.49], [1.61, 4.05, 13.95], [0.0, 0.0, 14.89], [-8.06, 7.85, 15.84], [-0.0, 4.87, 17.3], [1.61, 2.98, 18.24], [0.0, 1.08, 19.19], [1.61, 4.05, 20.65], [0.0, 0.0, 21.6], [-8.06, 7.85, 22.54], [-0.0, 4.87, 24.0], [1.59, 2.99, 24.94], [-0.0, 1.04, 25.95], [1.58, 4.11, 27.34], [3.17, 5.93, 28.42], [-8.15, 7.91, 29.21], [-1.62, 4.15, 7.1], [-0.0, 5.86, 8.34], [-1.61, 1.9, 9.06], [-3.23, 4.85, 10.63], [-1.62, 2.96, 11.54], [0.0, 7.03, 12.49], [-1.61, 4.05, 13.95], [0.0, 5.95, 14.89], [-1.61, 1.9, 15.84], [-3.23, 4.87, 17.3], [-1.61, 2.98, 18.24], [0.0, 7.03, 19.19], [-1.61, 4.05, 20.65], [0.0, 5.95, 21.6], [-1.61, 1.9, 22.54], [-3.23, 4.87, 24.0], [-1.59, 2.97, 24.96], [0.02, 7.06, 25.83], [-1.5, 3.98, 27.41], [0.02, 6.06, 28.19], [-1.67, 1.86, 29.35], [-1.84, 1.46, 56.9], [-7.09, 6.45, 56.24], [-0.26, 4.63, 55.67], [-7.45, 9.19, 55.77], [1.82, 5.8, 55.44], [0.44, 2.82, 54.98], [-8.75, 6.85, 54.48], [-1.44, 2.36, 54.29], [-5.97, 9.02, 54.43], [-7.18, 6.76, 53.12], [0.52, 5.9, 53.19], [-6.81, 10.43, 53.22], [1.02, 4.02, 52.52], [-0.55, 1.11, 52.23], [-8.02, 8.1, 51.83], [-0.84, 3.65, 51.77], [-5.81, 9.34, 51.19], [1.13, 7.17, 50.46], [-6.14, 11.61, 50.52], [-7.27, 6.46, 49.79], [-0.23, 4.75, 49.13], [-7.4, 9.21, 49.18], [1.99, 5.75, 48.75], [0.41, 2.88, 48.44], [-5.92, 9.02, 47.81], [-8.76, 6.93, 47.84], [-1.45, 2.38, 47.78], [-7.15, 6.78, 46.56], [0.52, 5.9, 46.52], [-6.79, 10.44, 46.59], [1.03, 4.0, 45.92], [-0.55, 1.12, 45.62], [-8.01, 8.08, 45.23], [-0.84, 3.62, 45.19], [-5.81, 9.34, 44.57], [1.13, 7.17, 43.84], [-6.14, 11.61, 43.91], [-7.27, 6.46, 43.18], [-0.23, 4.75, 42.52], [-7.4, 9.21, 42.56], [1.99, 5.75, 42.13], [0.41, 2.88, 41.83], [-5.92, 9.02, 41.19], [-8.76, 6.93, 41.23], [-1.45, 2.38, 41.16], [-7.15, 6.78, 39.94], [0.52, 5.9, 39.91], [-6.79, 10.44, 39.97], [1.03, 4.0, 39.3], [-0.55, 1.12, 39.0], [-8.01, 8.08, 38.62], [-0.84, 3.62, 38.57], [-5.81, 9.34, 37.96], [1.13, 7.17, 37.23], [-6.14, 11.61, 37.29], [-7.27, 6.46, 36.56], [-0.23, 4.76, 35.9], [-7.37, 9.22, 35.93], [1.99, 5.77, 35.54], [0.41, 2.88, 35.24], [-5.88, 9.11, 34.56], [-8.79, 6.94, 34.62], [-1.42, 2.37, 34.55], [-7.14, 6.78, 33.4], [0.53, 6.04, 33.24], [-6.75, 10.57, 33.39], [1.04, 4.12, 32.81], [-0.41, 1.12, 32.36], [-7.99, 8.21, 32.23], [-0.77, 3.65, 32.08], [-6.04, 9.33, 31.41], [-6.5, 11.37, 30.51], [-6.68, 4.43, 56.9], [-2.25, 3.47, 56.24], [-5.09, 7.61, 55.67], [-2.61, 6.22, 55.77], [-3.02, 8.78, 55.44], [-4.4, 5.79, 54.98], [-3.91, 3.87, 54.48], [-6.28, 5.34, 54.29], [-1.13, 6.04, 54.43], [-2.34, 3.78, 53.12], [-4.32, 8.87, 53.19], [-1.97, 7.46, 53.22], [-3.81, 6.99, 52.52], [-5.39, 4.08, 52.23], [-3.18, 5.13, 51.83], [-5.68, 6.62, 51.77], [-0.97, 6.36, 51.19], [-3.71, 10.15, 50.46], [-1.3, 8.64, 50.52], [-2.43, 3.49, 49.79], [-5.07, 7.72, 49.13], [-2.56, 6.24, 49.18], [-2.85, 8.73, 48.75], [-4.43, 5.85, 48.44], [-1.08, 6.05, 47.81], [-3.92, 3.96, 47.84], [-6.28, 5.36, 47.78], [-2.32, 3.8, 46.56], [-4.32, 8.87, 46.52], [-1.95, 7.47, 46.59], [-3.81, 6.98, 45.92], [-5.39, 4.1, 45.62], [-3.17, 5.11, 45.23], [-5.67, 6.59, 45.19], [-0.97, 6.36, 44.57], [-3.71, 10.15, 43.84], [-1.3, 8.64, 43.91], [-2.43, 3.49, 43.18], [-5.07, 7.72, 42.52], [-2.56, 6.24, 42.56], [-2.85, 8.73, 42.13], [-4.43, 5.85, 41.83], [-1.08, 6.05, 41.19], [-3.92, 3.96, 41.23], [-6.28, 5.36, 41.16], [-2.32, 3.8, 39.94], [-4.32, 8.87, 39.91], [-1.95, 7.47, 39.97], [-3.81, 6.98, 39.3], [-5.39, 4.1, 39.0], [-3.17, 5.11, 38.62], [-5.67, 6.59, 38.57], [-0.97, 6.36, 37.96], [-3.71, 10.15, 37.23], [-1.3, 8.64, 37.29], [-2.43, 3.49, 36.56], [-5.07, 7.72, 35.86], [-2.56, 6.22, 35.94], [-2.86, 8.72, 35.53], [-4.43, 5.84, 35.21], [-1.06, 6.12, 34.6], [-3.96, 3.95, 34.58], [-6.27, 5.32, 34.54], [-2.31, 3.78, 33.37], [-4.33, 9.0, 33.18], [-1.95, 7.51, 33.38], [-3.83, 7.07, 32.73], [-5.31, 4.16, 32.41], [-3.19, 5.18, 32.13], [-5.67, 6.6, 32.05], [-1.15, 6.13, 31.5], [-1.6, 8.46, 30.78]], "relaxed_positions_A": [[-4.84, 10.1, 7.1], [-6.45, 5.86, 8.34], [-4.84, 7.85, 9.06], [-6.45, 10.8, 10.63], [-4.84, 8.91, 11.54], [-6.45, 7.03, 12.49], [-4.84, 10.0, 13.95], [-6.45, 5.95, 14.89], [-4.84, 7.85, 15.84], [-6.45, 10.82, 17.3], [-4.84, 8.93, 18.24], [-6.45, 7.03, 19.19], [-4.84, 10.0, 20.65], [-6.45, 5.95, 21.6], [-4.84, 7.85, 22.54], [-6.45, 10.82, 24.0], [-4.87, 8.91, 24.96], [-6.52, 7.04, 25.86], [-4.94, 9.85, 27.49], [-6.89, 6.0, 28.12], [-4.83, 7.25, 29.16], [-4.84, 4.15, 7.1], [-3.23, 5.86, 8.34], [-1.61, 7.85, 9.06], [-6.45, 4.85, 10.63], [-1.62, 8.91, 11.54], [-3.23, 7.03, 12.49], [-4.84, 4.05, 13.95], [-3.23, 5.95, 14.89], [-1.61, 7.85, 15.84], [-6.45, 4.87, 17.3], [-1.61, 8.93, 18.24], [-3.23, 7.03, 19.19], [-4.84, 4.05, 20.65], [-3.23, 5.95, 21.6], [-1.61, 7.85, 22.54], [-6.45, 4.87, 24.0], [-4.82, 3.04, 24.96], [-3.2, 7.08, 25.83], [-4.84, 4.48, 27.3], [-2.81, 6.04, 28.09], [-1.54, 8.09, 28.84], [1.61, 4.15, 7.1], [-6.45, 11.81, 8.34], [-8.07, 7.85, 9.06], [-0.0, 4.85, 10.63], [-8.07, 8.91, 11.54], [0.0, 1.08, 12.49], [1.61, 4.05, 13.95], [0.0, 0.0, 14.89], [-8.06, 7.85, 15.84], [0.0, 4.87, 17.3], [1.61, 2.98, 18.24], [0.0, 1.08, 19.19], [1.61, 4.05, 20.65], [0.0, 0.0, 21.6], [-8.06, 7.85, 22.54], [0.0, 4.87, 24.0], [1.58, 2.99, 24.93], [0.0, 1.05, 25.96], [1.6, 4.1, 27.33], [3.15, 5.98, 28.38], [-8.16, 7.94, 29.22], [-1.62, 4.15, 7.1], [-0.0, 5.86, 8.34], [-1.61, 1.9, 9.06], [-3.23, 4.85, 10.63], [-1.62, 2.96, 11.54], [0.0, 7.03, 12.49], [-1.61, 4.05, 13.95], [0.0, 5.95, 14.89], [-1.61, 1.9, 15.84], [-3.23, 4.87, 17.3], [-1.61, 2.98, 18.24], [0.0, 7.03, 19.19], [-1.61, 4.05, 20.65], [0.0, 5.95, 21.6], [-1.61, 1.9, 22.54], [-3.23, 4.87, 24.0], [-1.58, 2.96, 24.95], [0.0, 7.07, 25.85], [-1.51, 3.99, 27.38], [0.06, 6.05, 28.19], [-1.69, 1.89, 29.38], [-1.82, 1.46, 56.96], [-7.07, 6.45, 56.3], [-0.23, 4.64, 55.73], [-7.43, 9.2, 55.83], [1.84, 5.81, 55.51], [0.46, 2.82, 55.04], [-8.73, 6.85, 54.55], [-1.42, 2.37, 54.35], [-5.94, 9.02, 54.5], [-7.15, 6.76, 53.19], [0.55, 5.9, 53.25], [-6.79, 10.44, 53.28], [1.05, 4.02, 52.59], [-0.53, 1.11, 52.29], [-8.0, 8.11, 51.9], [-0.82, 3.65, 51.84], [-5.79, 9.34, 51.25], [1.15, 7.18, 50.52], [-6.12, 11.62, 50.58], [-7.25, 6.47, 49.86], [-0.21, 4.75, 49.2], [-7.38, 9.22, 49.24], [2.01, 5.76, 48.81], [0.43, 2.88, 48.51], [-5.9, 9.03, 47.87], [-8.73, 6.94, 47.91], [-1.42, 2.39, 47.84], [-7.13, 6.78, 46.62], [0.54, 5.9, 46.58], [-6.77, 10.45, 46.65], [1.06, 4.01, 45.98], [-0.53, 1.13, 45.68], [-7.98, 8.09, 45.3], [-0.81, 3.62, 45.25], [-5.79, 9.34, 44.64], [1.15, 7.18, 43.91], [-6.12, 11.62, 43.97], [-7.25, 6.47, 43.24], [-0.21, 4.75, 42.58], [-7.38, 9.22, 42.63], [2.01, 5.76, 42.2], [0.43, 2.88, 41.89], [-5.9, 9.03, 41.26], [-8.73, 6.94, 41.3], [-1.42, 2.39, 41.23], [-7.13, 6.78, 40.01], [0.54, 5.9, 39.97], [-6.77, 10.45, 40.04], [1.06, 4.01, 39.37], [-0.53, 1.13, 39.07], [-7.98, 8.09, 38.68], [-0.81, 3.62, 38.64], [-5.79, 9.34, 38.02], [1.15, 7.18, 37.29], [-6.12, 11.62, 37.36], [-7.25, 6.47, 36.63], [-0.2, 4.78, 35.97], [-7.34, 9.23, 36.0], [2.03, 5.8, 35.58], [0.44, 2.9, 35.3], [-5.86, 9.09, 34.62], [-8.76, 6.96, 34.7], [-1.4, 2.39, 34.62], [-7.1, 6.78, 33.48], [0.55, 6.04, 33.3], [-6.71, 10.56, 33.46], [1.07, 4.11, 32.88], [-0.36, 1.12, 32.36], [-7.95, 8.2, 32.31], [-0.74, 3.66, 32.14], [-6.04, 9.33, 31.43], [-6.52, 11.4, 30.63], [-6.66, 4.44, 56.96], [-2.23, 3.48, 56.3], [-5.07, 7.61, 55.73], [-2.59, 6.22, 55.83], [-3.0, 8.78, 55.51], [-4.38, 5.8, 55.04], [-3.89, 3.88, 54.55], [-6.26, 5.34, 54.35], [-1.1, 6.05, 54.5], [-2.31, 3.79, 53.19], [-4.29, 8.88, 53.25], [-1.95, 7.46, 53.28], [-3.79, 7.0, 52.59], [-5.37, 4.09, 52.29], [-3.16, 5.13, 51.9], [-5.66, 6.63, 51.84], [-0.95, 6.37, 51.25], [-3.69, 10.15, 50.52], [-1.28, 8.64, 50.58], [-2.41, 3.49, 49.86], [-5.05, 7.73, 49.2], [-2.54, 6.24, 49.24], [-2.83, 8.73, 48.81], [-4.41, 5.86, 48.51], [-1.06, 6.05, 47.87], [-3.9, 3.96, 47.91], [-6.26, 5.36, 47.84], [-2.29, 3.81, 46.62], [-4.29, 8.88, 46.58], [-1.93, 7.47, 46.65], [-3.78, 6.98, 45.98], [-5.37, 4.1, 45.68], [-3.14, 5.11, 45.3], [-5.65, 6.6, 45.25], [-0.95, 6.37, 44.64], [-3.69, 10.15, 43.91], [-1.28, 8.64, 43.97], [-2.41, 3.49, 43.24], [-5.05, 7.73, 42.58], [-2.54, 6.24, 42.63], [-2.83, 8.73, 42.2], [-4.41, 5.86, 41.89], [-1.06, 6.05, 41.26], [-3.9, 3.96, 41.3], [-6.26, 5.36, 41.23], [-2.29, 3.81, 40.01], [-4.29, 8.88, 39.97], [-1.93, 7.47, 40.04], [-3.78, 6.98, 39.37], [-5.37, 4.1, 39.07], [-3.14, 5.11, 38.68], [-5.65, 6.6, 38.64], [-0.95, 6.37, 38.02], [-3.69, 10.15, 37.29], [-1.28, 8.64, 37.36], [-2.41, 3.49, 36.63], [-5.05, 7.73, 35.94], [-2.53, 6.23, 36.01], [-2.84, 8.74, 35.58], [-4.41, 5.84, 35.28], [-1.04, 6.11, 34.65], [-3.93, 3.95, 34.65], [-6.24, 5.31, 34.62], [-2.27, 3.8, 33.44], [-4.3, 8.98, 33.24], [-1.91, 7.52, 33.43], [-3.8, 7.05, 32.8], [-5.26, 4.14, 32.46], [-3.15, 5.17, 32.17], [-5.65, 6.57, 32.13], [-1.11, 6.14, 31.55], [-1.62, 8.43, 30.8]], "largest_force_eV_per_A": 0.057}, "notes_on_the_results": {"warnings": ["La₂Pd₂O₅'s bare levels, and so the dipole, are those of its partly filled plane, and may be far from a real surface's. So may the line-up, where the crystals hardly bond."]}, "run_times": ["structure search with the learned potential PET-MAD and D3 (228 atoms): 455 s on 16 vCPUs (AMD EPYC).", "r²SCAN+rVV10 potentials and edges of a bulk crystal in our DFT code, 2 runs (6 to 18 atoms): 4 to 8 s each on 16 vCPUs (AMD EPYC).", "HSE06 band edges of a bulk crystal in our DFT code, 2 runs (6 to 18 atoms): 11 to 20 s each on 16 vCPUs (AMD EPYC, Intel Xeon).", "r²SCAN+rVV10 relaxation of a slab in our DFT code, 3 runs (84 to 228 atoms): 217 to 3,357 s each on 16 vCPUs (Intel Xeon).", "r²SCAN+rVV10 single point of a slab in our DFT code, 3 runs (84 to 228 atoms): 94 to 892 s each on 16 vCPUs (Intel Xeon)."]}